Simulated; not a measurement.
{"material": "P-1 HfZrO₄(101) [baddeleyite (-101)] on P-3m1 CaMg₂N₂(10-11)", "family": "junctions of semiconductors and insulators", "design": {"substrate": "CaMg2N2", "film": "HfZrO4", "fit": 1}, "method": "One abrupt interface between two stoichiometric slabs in vacuum, at 0 K, with the film strained to the substrate. Indices are on the axes of each space group's standard setting. Each crystal was relaxed beforehand in r²SCAN+rVV10 in VASP. The learned potential PET-MAD ranked its faces and endings, and with D3 chose the arrangement, and but for magnetic metals and some other magnets set the film's thinning and inner displacements and each slab's far face, which DFT holds as they are. r²SCAN+rVV10 in our DFT code (PAW, 480 eV, dipole correction) relaxed up to 6 Å on each side of the interface, and the same atoms of each slab alone, for up to three pairs of endings. The values are those of the pair with the highest work of separation less the cost of its two cuts, which is the potential's less what the bare slabs gain in DFT. Band edges are those of the unstrained bulk crystals in HSE06, plus any spin–orbit shift from r²SCAN in VASP, lined up by the atoms' potentials in each slab's middle, and followed to the interface along any field there.", "check_against_measurements": {"summary": "The valence offsets were compared with published measurements on 103 pairs, whatever face was measured, and the conduction offsets on 40, many of them derived from measured gaps. They were 0.91 and 0.93 eV off (root mean square). Half of the valence offsets were within 0.38 eV, but 19 missed by over 1 eV, and the worst by 3.9 eV. Sorted afterwards, those with a face that is said to be made neutral by a partly filled plane, or with a warning of a field, did no better than predicting no change, and those with a gap of over 6 eV were about 1.2 eV off. The work and the dipole are unchecked. About a fifth of the library was added after this comparison: most of its magnets, ordered alloys and semimetals, every crystal of over 24 atoms, and those with Pr, Nd or a noble gas.", "properties": {"valence offset": {"bar": "missed, with a mean error in a change of 0.92 eV, against a bar of 0.35 and 1.76 for predicting no change", "least_change_taken_as_resolved": "0.95 eV"}, "conduction offset": {"bar": "missed, with a mean error in a change of 0.70 eV, against a bar of 0.35 and 1.42 for predicting no change", "least_change_taken_as_resolved": "0.95 eV"}}}, "warnings": ["Under this face, HfZrO₄'s ordered cell has planes with unlike shares of Hf and Zr, where a random alloy's are alike. So its bare levels and the values belong to this ordering and ending, and needn't be the alloy's.", "HfZrO₄ is a small ordered cell, which stands for a crystal whose mixed atoms are usually disordered. Its gap and band edges may differ from a random one's by a few tenths of an eV.", "Nothing tests how far the two crystals would react in time, or whether this interface could be grown. Other faces, endings or oxygen contents can give very different values."], "caution": "Some of these results are doubtful; see the notes after them.", "substrate": {"formula": "CaMg2N2", "space_group": "P-3m1", "lattice_lengths_A": [3.523, 3.523, 6.041], "face": "(10-11)", "cells_in_the_ending": 1, "outer_planes_before_relaxing": "Mg, CaN at 0.7 Å, N at 1.0 Å, Mg at 1.7 Å", "on_the_relaxed_bare_face": "each element's outermost atom lies at a depth of 0.0 Å for Mg, 0.5 Å for N and 0.6 Å for Ca", "hse06_gap_eV": 3.31, "r2scan_rvv10_gap_without_spin_orbit_coupling_eV": 2.78, "spin_orbit_coupling_included": false, "bare_ionisation_energy_eV": 3.79, "bare_electron_affinity_eV": 0.49}, "film": {"formula": "HfZrO4", "space_group": "P-1", "lattice_lengths_A": [5.118, 5.194, 5.295], "face": "(101)", "cells_in_the_ending": 1, "outer_planes_before_relaxing": "O, HfO at 0.7 Å, HfO at 1.1 Å, O₂ at 1.9 Å (the cut goes through a plane of O₂, and leaves it partly filled, with O)", "on_the_relaxed_bare_face": "each element's outermost atom lies at a depth of 0.0 Å for O, 0.9 Å for Hf and 2.3 Å for Zr", "note": "The lattice lengths are the unstrained crystal's, and the bare levels the strained film's.", "hse06_gap_eV": 5.37, "r2scan_rvv10_gap_without_spin_orbit_coupling_eV": 4.29, "spin_orbit_coupling_included": true, "bare_ionisation_energy_eV": 7.12, "bare_electron_affinity_eV": 1.76}, "fit": "2 cells of HfZrO₄(101) on 3 of CaMg₂N₂(10-11), with [1-1-1] along [1-10-1], in 71.5 Å² and 225 atoms; the film is strained by +1.8% and +0.4% in the plane and −1.5% along its normal", "values": {"valence_offset_eV": -2.82, "conduction_offset_eV": -0.76, "work_of_separation_J_per_m2": 1.64, "shortest_distance_across_A": 2.0, "interface_dipole_eV": 0.51, "alignment": "staggered (type II), with the lower conduction edge in HfZrO₄ and the higher valence edge in CaMg₂N₂"}, "standard_errors": {"work_of_separation_J_per_m2": 0.02, "valence_offset_eV": 0.1, "conduction_offset_eV": 0.1, "interface_dipole_eV": 0.26}, "definitions": {"valence_offset_eV": "The film's valence edge less the substrate's.", "conduction_offset_eV": "The film's conduction edge less the substrate's.", "work_of_separation_J_per_m2": "The energy to part the interface into two relaxed slabs, with the film still strained.", "shortest_distance_across_A": "The shortest distance between an atom of the substrate and one of the film.", "interface_dipole_eV": "How far joining raises the film's levels against the substrate's, from where a common vacuum level puts them.", "standard_errors": "Rough allowances for tied endings, a field in a slab, charge in r²SCAN's bands or a semimetal's gap on the k-mesh. They aren't statistical, and leave out the method's own error."}, "search": ["the learned potential PET-MAD, with D3's dispersion, relaxed 32 placings of 2 pairs of endings, and has a work of separation of 1.74 J/m² for this one", "CaMg₂N₂ ends, before relaxing and in one cell of its face, in Mg, CaN at 0.7 Å, N at 1.0 Å, Mg at 1.7 Å", "HfZrO₄ ends, before relaxing and in one cell of its face, in O, HfO at 0.7 Å, HfO at 1.1 Å, O₂ at 1.9 Å (the cut goes through a plane of O₂, and leaves it partly filled, with O)", "HfZrO₄'s indices are on its ordered cell's axes, and its (101) is the (-101) face of its parent baddeleyite"], "other_endings": ["in the same DFT with HfZrO₄ ending in O, ZrO at 0.7 Å, ZrO at 1.1 Å, O₂ at 1.9 Å (the cut goes through a plane of O₂, and leaves it partly filled, with O), which ranks 0.05 J/m² behind: valence offset −2.62 eV, conduction offset −0.56 eV, dipole +1.03 eV and work of separation 1.60 J/m², with a bare ionisation energy of 7.45 eV for HfZrO₄ and O–Mg nearest across (its joined cell's furthest atom, of O, moved 0.85 Å)", "another pair of endings ties with the first, in this ranking or in the potential's alone, so its values could have come first"], "bonding": "shortest distance across 2.00 Å (O–Mg, the film's atom first); contacts within 1.17 times their covalent radii and 0.7 Å of both atoms' shortest: O–Mg 5.6 per nm² at 2.00–2.11 Å, Hf–N 2.8 per nm² at 2.08–2.14 Å, O–Ca 4.2 per nm² at 2.17–2.49 Å", "structure": {"cell_A": [[-5.285, -6.768, 0.0], [5.285, -6.768, 0.0], [0.0, 0.0, 51.84]], "symbols": "Mg N Ca N Mg Mg N Ca N Mg Mg N Ca N Mg Mg N Ca N Mg Mg N Ca N Mg Mg N Ca N Mg Mg N Ca N Mg Mg N Ca N Mg Mg N Ca N Mg Mg N Ca N Mg Mg N Ca N Mg Mg N Ca N Mg Mg N Ca N Mg Mg N Ca N Mg Mg N Ca N Mg Mg N Ca N Mg Mg N Ca N Mg Mg N Ca N Mg Mg N Ca N Mg Mg N Ca N Mg Mg N Ca N Mg O Zr O O Zr O O Hf O O Hf O O Zr O O Zr O O Hf O O Hf O O Zr O O Zr O O Hf O O Hf O O Zr O O Zr O O Hf O O Hf O O Zr O O Zr O O Hf O O Hf O O Zr O O Zr O O Hf O O Hf O O Zr O O Zr O O Hf O O Hf O O Zr O O Zr O O Hf O O Hf O O Zr O O Zr O O Hf O O Hf O O Zr O O Zr O O Hf O O Hf O", "substrate_atoms": 105, "positions_from_the_learned_potential_A": [[-1.77, -4.42, 6.7], [-0.0, -3.47, 7.23], [3.53, -8.19, 7.33], [-1.76, -6.39, 7.67], [-0.0, -5.45, 8.33], [-0.0, -2.97, 9.28], [3.52, -8.79, 9.95], [-0.0, -0.13, 10.15], [-0.0, -4.98, 10.36], [-1.76, -4.02, 10.98], [3.52, -8.36, 12.03], [0.0, -0.64, 12.68], [0.0, -5.5, 12.86], [-1.76, -3.6, 13.04], [0.0, -2.64, 13.7], [-0.0, -0.22, 14.75], [0.0, -6.03, 15.41], [-1.76, -4.13, 15.59], [-0.0, -2.22, 15.76], [3.52, -8.04, 16.42], [-0.0, -5.61, 17.47], [-1.76, -4.65, 18.13], [0.0, -2.75, 18.31], [3.52, -7.62, 18.49], [-1.76, -6.66, 19.14], [-1.71, -4.23, 20.2], [0.04, -3.32, 20.87], [3.55, -8.06, 21.0], [-1.73, -6.24, 21.21], [0.03, -5.34, 22.0], [0.0, -2.85, 22.9], [3.5, -8.65, 23.27], [-1.93, -6.75, 23.75], [-0.2, -4.79, 24.27], [-2.01, -3.58, 24.42], [1.76, -4.42, 6.7], [-1.76, -10.24, 7.23], [-3.52, -8.19, 7.33], [1.76, -6.39, 7.67], [3.52, -5.45, 8.33], [-1.76, -9.74, 9.28], [-3.52, -8.79, 9.95], [-1.76, -6.9, 10.15], [3.52, -4.98, 10.36], [1.76, -4.02, 10.98], [-3.52, -8.36, 12.03], [-1.76, -7.4, 12.68], [3.52, -5.5, 12.86], [1.76, -3.6, 13.04], [-1.76, -9.41, 13.7], [-1.76, -6.98, 14.75], [3.52, -6.03, 15.41], [1.76, -4.13, 15.59], [-1.76, -8.99, 15.76], [-3.52, -8.04, 16.42], [3.52, -5.61, 17.47], [1.76, -4.65, 18.13], [-1.76, -9.52, 18.31], [-3.52, -7.62, 18.49], [1.76, -6.66, 19.14], [1.77, -4.27, 20.23], [-1.78, -10.05, 20.92], [-3.52, -8.2, 21.04], [1.77, -6.2, 21.24], [3.5, -5.27, 21.99], [-1.74, -9.57, 22.99], [-3.57, -8.65, 23.53], [1.93, -7.06, 24.2], [-1.6, -11.46, 24.24], [1.81, -3.44, 24.96], [-0.0, -11.19, 6.7], [1.76, -10.24, 7.23], [0.0, -8.19, 7.33], [-0.0, -13.15, 7.67], [-3.53, -5.45, 8.33], [1.76, -9.74, 9.28], [0.0, -8.79, 9.95], [1.76, -6.9, 10.15], [-3.52, -4.98, 10.36], [-0.0, -10.79, 10.98], [0.0, -8.36, 12.03], [1.76, -7.4, 12.68], [-3.52, -5.5, 12.86], [0.0, -10.37, 13.04], [1.76, -9.41, 13.7], [1.76, -6.98, 14.75], [-3.52, -6.03, 15.41], [0.0, -10.89, 15.59], [1.76, -8.99, 15.76], [0.0, -8.04, 16.42], [-3.52, -5.61, 17.47], [0.0, -11.42, 18.13], [1.76, -9.52, 18.31], [-0.0, -7.62, 18.49], [0.0, -13.43, 19.14], [-0.06, -10.99, 20.19], [1.75, -10.06, 20.66], [-0.03, -8.08, 21.04], [-0.04, -12.99, 21.21], [-3.54, -5.3, 21.75], [1.76, -9.57, 22.59], [0.08, -8.59, 23.49], [0.03, -0.07, 23.76], [-3.51, -4.75, 23.69], [0.31, -10.39, 24.46], [1.78, -11.02, 45.14], [1.74, -6.05, 44.16], [0.68, -8.03, 44.27], [-2.13, -7.64, 44.03], [1.99, -2.75, 43.83], [2.58, -4.89, 42.82], [-0.02, -5.8, 43.21], [-0.58, -7.82, 42.6], [0.51, -9.81, 42.38], [-1.98, -9.37, 42.12], [-0.94, -11.33, 41.86], [-1.45, -6.55, 41.19], [1.13, -7.62, 41.27], [1.69, -9.56, 40.5], [0.63, -11.55, 40.37], [3.19, -4.3, 40.08], [-3.13, -6.32, 40.03], [-2.52, -8.27, 39.33], [0.11, -9.38, 39.2], [-0.52, -11.35, 38.56], [0.53, -6.57, 38.42], [-1.99, -6.08, 38.17], [-0.95, -8.07, 38.03], [-1.58, -10.04, 37.39], [1.05, -11.15, 37.26], [1.68, -6.34, 36.59], [0.62, -8.33, 36.46], [-2.09, -7.85, 36.22], [2.13, -3.06, 36.09], [2.75, -5.03, 35.41], [0.1, -6.13, 35.28], [-0.53, -8.1, 34.65], [0.51, -10.09, 34.51], [-2.0, -9.6, 34.26], [-0.96, -11.59, 34.12], [-1.59, -6.79, 33.48], [1.04, -7.9, 33.35], [1.67, -9.86, 32.68], [0.6, -11.85, 32.55], [3.18, -4.6, 32.31], [-3.17, -6.59, 32.18], [-2.54, -8.55, 31.5], [0.09, -9.65, 31.37], [-0.54, -11.62, 30.73], [0.51, -6.83, 30.57], [-2.02, -6.35, 30.35], [-0.97, -8.35, 30.24], [-1.67, -10.3, 29.62], [0.93, -11.43, 29.25], [1.67, -6.66, 28.76], [0.58, -8.59, 28.61], [-2.07, -8.11, 28.4], [2.08, -3.32, 28.26], [-2.32, -5.28, 27.71], [0.68, -6.63, 26.92], [-0.66, -8.42, 26.87], [0.42, -10.27, 26.49], [-2.1, -9.87, 26.5], [-1.09, -11.89, 26.3], [-1.56, -6.96, 25.87], [1.78, -4.26, 45.14], [-3.54, -6.05, 44.16], [0.68, -1.26, 44.27], [3.15, -7.64, 44.03], [1.99, -9.51, 43.83], [-2.7, -4.89, 42.82], [-0.02, -12.56, 43.21], [-0.58, -1.05, 42.6], [0.51, -3.04, 42.38], [-1.98, -2.61, 42.12], [-0.94, -4.56, 41.86], [3.84, -6.55, 41.19], [-4.15, -7.62, 41.27], [1.69, -2.79, 40.5], [0.63, -4.78, 40.37], [-2.09, -4.3, 40.08], [2.15, -6.32, 40.03], [2.77, -8.27, 39.33], [0.11, -2.61, 39.2], [-0.52, -4.58, 38.56], [-4.76, -6.57, 38.42], [3.29, -6.08, 38.17], [-0.95, -1.3, 38.03], [-1.58, -3.27, 37.39], [1.05, -4.38, 37.26], [-3.61, -6.34, 36.59], [0.62, -1.56, 36.46], [3.19, -7.85, 36.22], [2.13, -9.83, 36.09], [-2.53, -5.03, 35.41], [0.1, -12.9, 35.28], [-0.53, -1.33, 34.65], [0.51, -3.32, 34.51], [-2.0, -2.83, 34.26], [-0.96, -4.82, 34.12], [3.69, -6.79, 33.48], [-4.25, -7.9, 33.35], [1.67, -3.09, 32.68], [0.6, -5.08, 32.55], [-2.11, -4.6, 32.31], [2.11, -6.59, 32.18], [2.74, -8.55, 31.5], [0.09, -2.89, 31.37], [-0.58, -4.85, 30.73], [-4.77, -6.8, 30.56], [3.25, -6.36, 30.32], [-0.97, -1.58, 30.23], [-1.68, -3.49, 29.6], [0.82, -4.73, 29.19], [-3.59, -6.57, 28.71], [0.6, -1.79, 28.68], [3.21, -8.14, 28.33], [2.13, -10.19, 28.1], [2.83, -5.29, 27.71], [-4.91, -6.47, 27.13], [-0.61, -1.64, 26.91], [0.62, -3.37, 26.63], [-1.92, -3.19, 26.37], [-0.65, -5.16, 26.3], [3.82, -7.09, 25.66]], "relaxed_positions_A": [[-1.77, -4.42, 6.7], [-0.0, -3.47, 7.23], [3.53, -8.19, 7.33], [-1.76, -6.39, 7.67], [-0.0, -5.45, 8.33], [-0.0, -2.97, 9.28], [3.52, -8.79, 9.95], [-0.0, -0.13, 10.15], [-0.0, -4.98, 10.36], [-1.76, -4.02, 10.98], [3.52, -8.36, 12.03], [0.0, -0.64, 12.68], [0.0, -5.5, 12.86], [-1.76, -3.6, 13.04], [0.0, -2.64, 13.7], [0.0, -0.22, 14.75], [0.0, -6.03, 15.41], [-1.76, -4.13, 15.59], [0.0, -2.22, 15.76], [3.52, -8.04, 16.42], [0.0, -5.61, 17.47], [-1.76, -4.65, 18.13], [0.0, -2.75, 18.31], [3.52, -7.62, 18.49], [-1.76, -6.66, 19.14], [-1.72, -4.23, 20.2], [0.03, -3.32, 20.88], [3.55, -8.08, 21.0], [-1.74, -6.25, 21.22], [0.02, -5.34, 21.99], [0.01, -2.85, 22.9], [3.51, -8.65, 23.3], [-1.93, -6.77, 23.76], [-0.2, -4.79, 24.3], [-2.01, -3.58, 24.43], [1.76, -4.42, 6.7], [-1.76, -10.24, 7.23], [-3.52, -8.19, 7.33], [1.76, -6.39, 7.67], [3.52, -5.45, 8.33], [-1.76, -9.74, 9.28], [-3.52, -8.79, 9.95], [-1.76, -6.9, 10.15], [3.52, -4.98, 10.36], [1.76, -4.02, 10.98], [-3.52, -8.36, 12.03], [-1.76, -7.4, 12.68], [3.52, -5.5, 12.86], [1.76, -3.6, 13.04], [-1.76, -9.41, 13.7], [-1.76, -6.98, 14.75], [3.52, -6.03, 15.41], [1.76, -4.13, 15.59], [-1.76, -8.99, 15.76], [-3.52, -8.04, 16.42], [3.52, -5.61, 17.47], [1.76, -4.65, 18.13], [-1.76, -9.52, 18.31], [-3.52, -7.62, 18.49], [1.76, -6.66, 19.14], [1.76, -4.27, 20.23], [-1.77, -10.06, 20.93], [-3.52, -8.19, 21.03], [1.77, -6.22, 21.26], [3.51, -5.28, 21.98], [-1.74, -9.58, 23.0], [-3.56, -8.65, 23.54], [1.92, -7.04, 24.2], [-1.6, -11.46, 24.27], [1.81, -3.44, 24.97], [-0.0, -11.19, 6.7], [1.76, -10.24, 7.23], [0.0, -8.19, 7.33], [-0.0, -13.15, 7.67], [-3.53, -5.45, 8.33], [1.76, -9.74, 9.28], [0.0, -8.79, 9.95], [1.76, -6.9, 10.15], [-3.52, -4.98, 10.36], [-0.0, -10.79, 10.98], [0.0, -8.36, 12.03], [1.76, -7.4, 12.68], [-3.52, -5.5, 12.86], [0.0, -10.37, 13.04], [1.76, -9.41, 13.7], [1.76, -6.98, 14.75], [-3.52, -6.03, 15.41], [0.0, -10.89, 15.59], [1.76, -8.99, 15.76], [0.0, -8.04, 16.42], [-3.52, -5.61, 17.47], [0.0, -11.42, 18.13], [1.76, -9.52, 18.31], [0.0, -7.62, 18.49], [0.0, -13.43, 19.14], [-0.05, -11.0, 20.19], [1.74, -10.05, 20.68], [-0.03, -8.09, 21.03], [-0.03, -13.01, 21.23], [-3.53, -5.29, 21.77], [1.76, -9.55, 22.62], [0.07, -8.59, 23.53], [0.04, -0.08, 23.76], [-3.51, -4.76, 23.73], [0.32, -10.39, 24.49], [1.77, -11.02, 45.16], [1.74, -6.05, 44.17], [0.67, -8.02, 44.28], [-2.14, -7.64, 44.04], [1.99, -2.74, 43.84], [2.58, -4.88, 42.84], [-0.03, -5.79, 43.23], [-0.59, -7.82, 42.61], [0.5, -9.8, 42.39], [-1.98, -9.37, 42.13], [-0.95, -11.33, 41.87], [-1.45, -6.55, 41.21], [1.13, -7.61, 41.28], [1.69, -9.55, 40.51], [0.63, -11.55, 40.38], [3.19, -4.3, 40.1], [-3.14, -6.32, 40.05], [-2.52, -8.27, 39.34], [0.11, -9.38, 39.21], [-0.52, -11.35, 38.57], [0.52, -6.57, 38.43], [-2.0, -6.08, 38.18], [-0.96, -8.07, 38.04], [-1.59, -10.04, 37.4], [1.05, -11.14, 37.27], [1.67, -6.34, 36.6], [0.61, -8.32, 36.47], [-2.1, -7.84, 36.23], [2.12, -3.06, 36.1], [2.75, -5.03, 35.43], [0.1, -6.13, 35.3], [-0.54, -8.1, 34.66], [0.51, -10.09, 34.52], [-2.01, -9.6, 34.27], [-0.97, -11.59, 34.13], [-1.6, -6.79, 33.49], [1.03, -7.9, 33.36], [1.66, -9.86, 32.69], [0.6, -11.84, 32.56], [3.17, -4.6, 32.32], [-3.18, -6.58, 32.19], [-2.55, -8.55, 31.52], [0.08, -9.65, 31.39], [-0.54, -11.62, 30.73], [0.51, -6.83, 30.59], [-2.02, -6.35, 30.38], [-0.97, -8.35, 30.24], [-1.67, -10.3, 29.64], [0.92, -11.42, 29.28], [1.67, -6.65, 28.77], [0.57, -8.57, 28.62], [-2.08, -8.1, 28.41], [2.08, -3.32, 28.26], [-2.34, -5.28, 27.74], [0.66, -6.62, 26.95], [-0.66, -8.41, 26.86], [0.45, -10.27, 26.52], [-2.07, -9.88, 26.52], [-1.1, -11.9, 26.31], [-1.57, -6.96, 25.9], [1.77, -4.25, 45.16], [-3.55, -6.05, 44.17], [0.67, -1.26, 44.28], [3.14, -7.64, 44.04], [1.99, -9.51, 43.84], [-2.71, -4.88, 42.84], [-0.03, -12.56, 43.23], [-0.59, -1.05, 42.61], [0.5, -3.04, 42.39], [-1.98, -2.6, 42.13], [-0.95, -4.56, 41.87], [3.83, -6.55, 41.21], [-4.16, -7.61, 41.28], [1.69, -2.79, 40.51], [0.63, -4.78, 40.38], [-2.1, -4.3, 40.1], [2.15, -6.32, 40.05], [2.76, -8.27, 39.34], [0.11, -2.61, 39.21], [-0.52, -4.58, 38.57], [-4.77, -6.57, 38.43], [3.29, -6.08, 38.18], [-0.96, -1.3, 38.04], [-1.59, -3.27, 37.4], [1.05, -4.38, 37.27], [-3.61, -6.34, 36.6], [0.61, -1.56, 36.47], [3.18, -7.84, 36.23], [2.12, -9.83, 36.1], [-2.54, -5.03, 35.43], [0.1, -12.9, 35.3], [-0.54, -1.33, 34.66], [0.51, -3.32, 34.52], [-2.01, -2.83, 34.27], [-0.97, -4.82, 34.13], [3.68, -6.79, 33.49], [-4.25, -7.9, 33.36], [1.66, -3.09, 32.69], [0.6, -5.08, 32.56], [-2.11, -4.6, 32.32], [2.11, -6.58, 32.19], [2.74, -8.55, 31.52], [0.08, -2.88, 31.39], [-0.59, -4.84, 30.72], [-4.78, -6.8, 30.59], [3.25, -6.36, 30.34], [-0.98, -1.58, 30.24], [-1.68, -3.5, 29.61], [0.82, -4.73, 29.22], [-3.6, -6.57, 28.72], [0.59, -1.79, 28.7], [3.2, -8.14, 28.34], [2.11, -10.19, 28.09], [2.82, -5.29, 27.73], [-4.91, -6.47, 27.16], [-0.62, -1.63, 26.92], [0.63, -3.37, 26.65], [-1.9, -3.2, 26.39], [-0.66, -5.16, 26.3], [3.79, -7.09, 25.7]], "largest_force_eV_per_A": 0.014}, "notes_on_the_results": {"warnings": ["HfZrO₄'s bare levels, and so the dipole, are those of its partly filled plane, and may be far from a real surface's. So may the line-up, where the crystals hardly bond."]}, "run_times": ["structure search with the learned potential PET-MAD and D3 (225 atoms): 484 s on 16 vCPUs (Intel Xeon).", "r²SCAN+rVV10 potentials and edges of a bulk crystal in our DFT code, 2 runs (5 to 12 atoms): 5 to 6 s each on 16 vCPUs (AMD EPYC).", "HSE06 band edges of a bulk crystal in our DFT code, 2 runs (5 to 12 atoms): 5 to 9 s each on 16 vCPUs (AMD EPYC).", "r²SCAN+rVV10 relaxation of a slab in our DFT code, 5 runs (105 to 225 atoms): 56 to 708 s each on 16 vCPUs (AMD EPYC).", "r²SCAN+rVV10 single point of a slab in our DFT code (225 atoms): 637 s on 60 vCPUs (Intel Xeon).", "r²SCAN+rVV10 single point of a slab in our DFT code, 4 runs (105 to 225 atoms): 60 to 961 s each on 16 vCPUs (AMD EPYC)."]}